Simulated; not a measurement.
{"formula": "V23C6", "space_group": "Fm-3m", "property": "magnetic ground state among collinear orders", "method": {"name": "r²SCAN", "program": "dft", "known_error": "On metals of V to Ni other than oxides and halides in our tests, it told rightly whether a magnet has a net moment or is an antiferromagnet in 82 of 96, made strong magnets' net moments 14% too large on average, and gave moments to 13 of 22 that have no magnetic order. Its competing phases and elements may have used any of our builds. Put on one zero, their energies agreed within 0.13 meV per atom in nine of ten, but about one magnetic run in fifty ended in another state."}, "notes": ["The moments are spins alone, and a site's is that within a sphere whose radius is about 0.4 of its atom's shortest bond.", "A label such as V2 counts that element's sites, in the structure's order.", "Plain r²SCAN's moments in the antiferromagnetic metals that we tested were about right where the measured ones are large, but 1 to 2 μB too high where those are about 2 μB or less. Plain r²SCAN also gives moments, small or large, to many metals that have no magnetic order."], "caution": "Some of these results are doubtful; see the notes after them.", "values": {"magnetic_order": "antiferromagnetic", "kind_of_order_is_decided_in_this_method": false, "net_moment_μB_per_formula_unit": 0.0, "site_moments_μB": {"V2": [0.4, -0.4], "V3": [0.05, -0.05]}, "list_of_orders": [{"order": "the ground state's order (spins opposed in all of the V2–V2 pairs at 5.48 Å)", "energy_meV_per_magnetic_atom": -1.3}, {"order": "no moments", "energy_meV_per_magnetic_atom": 0}]}, "structure": {"cell": {"a": 10.955}, "sites": [["V", "4a", 0, 0, 0], ["V", "8c", 0.25, 0.25, 0.25], ["V", "32f", 0.3852, 0.3852, 0.3852], ["V", "48h", 0, 0.172, 0.172], ["C", "24e", 0.274, 0, 0]], "relaxed_in": "r²SCAN", "starting_structure": "a guess, made by putting other elements into another crystal's structure, and relaxing or resizing it with learned potentials"}, "ground_state": {"method": "r²SCAN", "program": "dft", "energy_above_hull_meV_per_atom": 17}, "notes_on_the_results": {"notes": ["By their coarse meshes of k-points, the list's energies can be several meV off.", "The magnetic order is undecided, since the lowest states are too close to rank with confidence. The values are for one of them. Spins are opposed in all of the V2–V2 pairs at 5.48 Å and in none at 7.75 Å. The spins form alternating (111) layers, 3.2 Å apart. DFT often gives a metal weak moments that the real one lacks, so this one's may not be real.", "This is the lowest state found from 11 collinear starts. The list's distances and energies, per magnetic atom, are from rougher runs with fewer k-points, on the structure relaxed from parallel spins. With the full k-points, and relaxed only where that promised a gain, this state lies 1.2 meV per magnetic atom below the state without moments. Relaxing this order promised next to no gain, so its structure is the one to which the parallel start relaxed. The atoms that count as magnetic here are 9% of the V."]}}